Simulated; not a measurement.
{"formula": "Sr14Al8Bi3", "space_group": "R-3", "property": "orbital make-up of the electronic states", "method": {"name": "r²SCAN, with Löwdin's projections of the states", "program": "our DFT code", "known_error": "In our tests on 61 crystals, our DFT code and VASP agreed within 0.05 eV on a centre and 1 point on a share nine times in ten, but another choice of orbitals often changes a share by 10 to 60% of itself, and typically moves a centre by 0.1 eV, or by 0.3 for an early metal's d and 0.7 for a metal's p."}, "notes": ["Our DFT code projects the states on free atoms' orbitals, made orthogonal by Löwdin's method, and our own script averages over energy, so counts and shares are approximate.", "The values leave out spin–orbit coupling."], "caution": "Some of these results are doubtful; see the notes after them.", "values": {"filled_shells": null, "shares_at_the_fermi_level_percent": null}, "structure": {"cell": {"a": 12.092, "c": 41.33}, "sites": [["Sr", "3a", 0, 0, 0], ["Sr", "3b", 0, 0, 0.5], ["Sr", "6c", 0, 0, 0.0945], ["Sr", "18f", 0.0046, 0.3689, 0.7892], ["Sr", "18f", 0.0063, 0.7215, 0.7882], ["Sr", "18f", 0.0218, 0.5084, 0.302], ["Sr", "18f", 0.104, 0.8848, 0.2898], ["Al", "6c", 0, 0, 0.2214], ["Al", "6c", 0, 0, 0.3577], ["Al", "18f", 0.0036, 0.8726, 0.1669], ["Al", "18f", 0.0631, 0.9166, 0.4139], ["Bi", "18f", 0.0559, 0.5306, 0.6159]], "relaxed_in": "r²SCAN", "starting_structure": "a guess, made by putting other elements into another crystal's structure, and relaxing or resizing it with learned potentials"}, "ground_state": {"method": "r²SCAN", "program": "our DFT code", "energy_above_hull_meV_per_atom": 0, "magnetic_order": "ferromagnetic", "kind_of_order_is_decided_in_this_method": false}, "notes_on_the_results": {"notes": ["A run for this analysis departs from the ground state's: a moment differs by 0.51 μB. So one of the two isn't converged, or they are in different states. For that reason its figures, which follow, don't count as the crystal's values. Filled states per atom, of the shells that this analysis covers, with their centre, and in brackets their mean energies around the 10% and the 90% mark: Al 3p, 2.9 electrons at −2.01 eV (−5.02 to −0.89); Bi 6s, 1.8 electrons at −11.11 eV (−11.24 to −10.60); Bi 6p, 4.9 electrons at −2.59 eV (−3.34 to −1.63). Energies are from the Fermi level, and states are counted down to −17 eV. A shell may have gaps between its marks, and a little weight in a distant band can pull either one far out.", "A run for this analysis departs from the ground state's: a moment differs by 0.51 μB. So one of the two isn't converged, or they are in different states. For that reason its figures, which follow, don't count as the crystal's values. States at the Fermi level, per eV and per atom of each element: Sr 4d 0.337, Al 3p 0.139, Bi 6s 0.022 and Bi 6p 0.042. So the states there are 63% Sr 4d, 15% Al 3p, 1% Bi 6s, 2% Bi 6p and 19% in other orbitals. The d shell of Sr is wide enough to take in part of its neighbours' states, so its share can be too high. All the states, of both spins, per eV and atom: 0.297 at the Fermi level. Below it they average 0.281 over 0.3 eV and 0.480 over 1.5 eV, and above it 0.603 and 0.878. Averaged over about 0.1 eV, the curve that gives those means has 0.562 at its own Fermi level, so the figures at the Fermi level depend much on how the states are smeared and sampled. Within 1.5 eV of the Fermi level, and averaged over about 0.1 eV, that density is highest (1.20) at +0.90 eV. It is lowest (0.024) at −0.65 eV.", "The remaining notes are on the crystal's structure and ground state.", "The magnetic order is undecided, since the lowest states are too close to rank with confidence. DFT often gives a metal weak moments that the real one lacks, so this one's may not be real."]}, "run_times": {"this_property": ["Our DFT code, r²SCAN single point with density of states, with its SCF unconverged, 6 runs (50 atoms, 7×7×7 k-mesh for the density of states, spin-polarised): from 24 min (4×4×4 k-mesh) to 66 min (6×6×6 k-mesh) on 32 vCPUs, summing to 3.7 h.", "Our DFT code, r²SCAN single point with density of states, out of memory, 6 runs (50 atoms, 7×7×7 k-mesh for the density of states, spin-polarised): from 3 s (4×4×4 k-mesh) to 4 s (6×6×6 k-mesh) on 32 vCPUs (Intel Xeon), summing to 22 s.", "Our DFT code, r²SCAN single point with density of states, 8 runs (50 atoms, 7×7×7 k-mesh for the density of states, spin-polarised): from 60 min (4×4×4 k-mesh) to 2.1 h (6×6×6 k-mesh) on 32 vCPUs, summing to 12 h.", "Together these used 501 vCPU-hours.", "Of these, the runs added for the analysis of the shells (methods run: r²SCAN) used 245 vCPU-hours.", "Of these, the runs added for the analysis of the Fermi level (methods run: r²SCAN) used 256 vCPU-hours.", "A calculation may also rest on runs that weren't added for it."]}}